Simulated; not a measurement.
{"title": "Ta dissolved in TiC", "series": ["Guests in TiC, between the sites", "Guests in TiC, on the Ti site", "Ta in conducting carbides, between the sites", "Ta in conducting carbides, on a metal's site"], "method": "Plane-wave PAW DFT in our DFT code, in a neutral periodic cell of the ideal crystal, of fixed size, at 0 K, with no zero-point energy or spin–orbit coupling. The learned potential PET-OMat-S 1.0 proposed starting structures, and gives none of the values. r²SCAN relaxed them with quicker settings: a 2×2×2 k-mesh, a smearing of 0.2 eV, coarser grids, larger cores for a host's late metals, and plane waves that fade out around 390 eV. r²SCAN's energies are single points at those structures, on a 6×6×6 mesh (interpolated from a coarser one) with that cutoff at 390 eV and a search for lower electronic and magnetic states, and are extrapolated from a smearing of 0.1 eV to none. PBEsol, RPBE and optB86b-vdW gave single points on the coarse mesh, with spin only where r²SCAN has moments and with those structures stretched to each one's own lattice, and take r²SCAN's correction for the mesh. Tantalum has 13 valence electrons.", "definitions": "A solution energy is that of putting one guest atom in the crystal, and is positive where that costs energy. The guest comes from body-centred cubic Ta. A removed host atom goes to a reservoir at either of two limits. Each is where the host meets that pure element (hexagonal close-packed Ti; diamond) or, if that comes first, where the other element's vacancies cost nothing. Each method has its own limits, which are named as in r²SCAN. These are outer bounds, which ignore antisites, the host's other compounds and any that the guest would form. A relaxation volume is by how much the defect would swell a free crystal, from the cell's pressure. The strain energy is roughly what that swelling would take off the solution energy, and hasn't been taken off. A route's highest saddle includes the making of any vacancy, and so is its activation energy in equilibrium, along its easiest direction. Routes and sites that aren't listed aren't compared, and may be lower.", "known_errors": "These solution energies haven't been checked against measurements. Interstitials' barriers in compounds haven't been checked against measurements. In tests, a final mesh 1.6 times as dense moved 9 solution energies by 0.03 eV on average (0.9% of their size, and 0.06 eV at most). Cells of twice the size moved 15 solution energies by 0.05 eV on average (1.4% of their size, and 0.19 eV at most). VASP in our DFT code's place moved 9 solution energies by 0.01 eV on average (0.3% of their size, and 0.03 eV at most).", "doubts": ["Some of these results are doubtful; see the notes after them."], "host": {"name": "TiC", "structure": "rock salt", "space_group": "Fm-3m (225)", "r²SCAN lattice constants, Å": [4.328, 4.328, 4.328], "r²SCAN bulk modulus, GPa": 263, "supercell": "128 sites, at least 12.24 Å from their images", "formation energy, eV per atom": {"r²SCAN": -1.04, "PBEsol": -0.93, "RPBE": -0.88, "optB86b-vdW": -0.97}, "r²SCAN mean Bader charges, e": {"Ti": 1.79, "C": -1.79}, "r²SCAN chemical potentials, in eV from the pure elements'": {"Ti-rich (where C vacancies cost nothing)": {"Ti": -1.29, "C": -0.8}, "C-rich": {"Ti": -2.09, "C": 0.0}}}, "sites": {"on the Ti site": {"solution energy, eV": {"against pure Ti": {"r²SCAN": -0.07, "PBEsol": -0.09, "RPBE": -0.15, "optB86b-vdW": -0.04}, "Ti-rich (where C vacancies cost nothing)": {"r²SCAN": -1.36, "PBEsol": -1.28, "RPBE": -1.41, "optB86b-vdW": -1.11}, "C-rich": {"r²SCAN": -2.16, "PBEsol": -1.95, "RPBE": -1.91, "optB86b-vdW": -1.98}}, "agreement": "r²SCAN, PBEsol, RPBE and optB86b-vdW put its value against pure Ti from -0.15 to -0.04 eV, a spread of 157% of r²SCAN's value.", "in r²SCAN": {"guest's nearest atoms' distances, Å": {"C": [2.18, 2.18, 2.18, 2.18, 2.18, 2.18]}, "guest's Bader charge, e": 2.08, "guest's Bader volume, Å³": 10.4, "guest's moment, μB": 0.0, "relaxation volume, Å³": 2.2, "those distances in the perfect crystal, Å": {"C": [2.16, 2.16, 2.16, 2.16, 2.16, 2.16]}, "guest's distance from the site, Å": 0.0, "largest move of a host atom, Å": 0.02, "strain energy of the fixed cell, eV": 0.0, "atoms around the guest (x y z from it, Å)": "C -2.18 0.00 0.00; C 0.00 -2.18 0.00; C 0.00 0.00 2.18; C 2.18 0.00 0.00; C 0.00 0.00 -2.18; C 0.00 2.18 0.00; Ti 0.00 -2.18 2.18; Ti -2.18 -2.17 0.00; Ti -2.18 0.00 2.18; Ti 2.18 0.00 2.18; Ti 2.18 0.00 -2.18; Ti 0.00 -2.18 -2.18; Ti 2.18 -2.18 0.00; Ti 0.00 2.18 -2.18; Ti -2.18 0.00 -2.18; Ti 0.00 2.18 2.18; Ti -2.18 2.18 0.00; Ti 2.18 2.18 0.00"}}, "added, as an interstitial": {"solution energy, eV": {"r²SCAN": 7.45, "PBEsol": 7.72, "RPBE": 7.29, "optB86b-vdW": 7.57}, "agreement": "r²SCAN, PBEsol, RPBE and optB86b-vdW put it from 7.29 to 7.72 eV, a spread of 6% of r²SCAN's value.", "in r²SCAN": {"form": "The guest is on a site of Ti, 0.01 Å from its centre. An atom of Ti (5.6 Å from the guest) lies off the sites, 1.93 Å from an atom of C.", "guest's nearest atoms' distances, Å": {"C": [2.17, 2.17, 2.18, 2.18, 2.18, 2.18]}, "guest's Bader charge, e": 2.07, "guest's Bader volume, Å³": 10.4, "guest's moment, μB": 0.0, "relaxation volume, Å³": 24.9, "atoms around the guest (x y z from it, Å)": "C 0.00 -2.17 0.00; C 0.00 0.00 -2.17; C -2.18 0.00 0.00; C 2.18 0.00 0.00; C 0.00 0.00 2.18; C 0.00 2.18 0.00; Ti -0.03 2.17 2.17; Ti 2.17 -0.03 2.17; Ti 2.17 2.17 -0.03; Ti 2.17 -2.17 0.00; Ti 0.00 -2.17 2.17; Ti 0.00 2.17 -2.17; Ti -2.17 2.17 0.00; Ti -2.17 0.00 2.17; Ti 2.17 0.00 -2.17; Ti 0.00 -2.17 -2.17; Ti -2.17 0.00 -2.17; Ti -2.17 -2.17 0.00", "strain energy of the fixed cell, eV": 0.39}}}, "compared": {"Ti-rich (where C vacancies cost nothing)": {"lowest of these sites": {"r²SCAN": "Ti site", "PBEsol": "Ti site", "RPBE": "Ti site", "optB86b-vdW": "Ti site"}, "each route's highest saddle over the guest on its lowest site, eV": {"as an interstitial": {"r²SCAN": 12.36, "PBEsol": 12.45, "RPBE": 11.97, "optB86b-vdW": 12.08}}}, "C-rich": {"lowest of these sites": {"r²SCAN": "Ti site", "PBEsol": "Ti site", "RPBE": "Ti site", "optB86b-vdW": "Ti site"}, "each route's highest saddle over the guest on its lowest site, eV": {"as an interstitial": {"r²SCAN": 13.16, "PBEsol": 13.11, "RPBE": 12.47, "optB86b-vdW": 12.94}}}}, "notes_on_the_results": {"doubts": ["The route as an interstitial has doubts, which its own record lists."]}, "run_times": ["r²SCAN relaxation of the perfect supercell, in our DFT code (128 atoms): 61 s on 16 vCPUs (AMD EPYC).", "r²SCAN single points at the full cutoff, on the fine mesh with a search for lower electronic states, and on the coarse mesh, in our DFT code, 2 runs (128 atoms): 279 to 355 s each on 32 vCPUs (AMD EPYC).", "single points in PBEsol, RPBE, optB86b-vdW, in our DFT code, 2 runs (128 atoms): 114 to 129 s each on 8 vCPUs (AMD EPYC).", "relaxations of a reference crystal or molecule in each functional, in our DFT code, 8 runs (1 to 8 atoms): 4 to 12 s each on 8 vCPUs (AMD EPYC).", "a search for single sites' forms with the learned potential PET-OMat-S 1.0, which only proposes structures (128 atoms): 49 s on 4 vCPUs (AMD EPYC).", "r²SCAN relaxations of one site, in our DFT code (128 atoms): 156 s on 8 vCPUs (AMD EPYC).", "a search for forms and paths with the learned potential PET-OMat-S 1.0, which only proposes structures, 2 runs (129 atoms): 1,125 to 1,430 s each on 8 vCPUs (AMD EPYC, Intel Xeon).", "a stretch of the search for the lowest path, which is many r²SCAN relaxations and elastic bands, in our DFT code, 14 runs (129 atoms): 5 to 5,340 s each on 16 vCPUs (AMD EPYC, AMD EPYC 9755, Intel Xeon).", "a search for forms and paths with the learned potential PET-MAD-S 1.6, which only proposes structures (129 atoms): 3,062 s on 8 vCPUs (Intel Xeon).", "a stretch of the search for the lowest path, which is many r²SCAN relaxations and elastic bands, in our DFT code, 2 runs (129 atoms): 512 to 1,061 s each on one H100.", "r²SCAN single points at the full cutoff, on the fine mesh with a search for lower electronic states, and on the coarse mesh, in our DFT code, 4 runs (129 atoms): 30 to 36 s each on one H100.", "single points in PBEsol, RPBE, optB86b-vdW, in our DFT code (129 atoms): 29 s on one H100."]}